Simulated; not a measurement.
{"formula": "Fr5AgSb2", "space_group": "R-3m", "property": "relaxed structure and formation energy", "method": {"name": "r²SCAN+rVV10", "program": "dft", "known_error": "On compounds with a large volume per atom in our tests, it missed measured formation enthalpies by 0.06 eV per atom and volumes by 1.7% on average."}, "notes": ["A learned potential took the relaxation's first steps, and DFT finished it. No distortion of lower symmetry was looked for, except any that an order of spins or orbitals brings, so the crystal may be unstable against one.", "The values with spin–orbit coupling rest on a further run, with no atom moved. All the others leave it out.", "The hull is built from a list of measured and predicted phases of these elements, in the same method. Most of those were relaxed by a learned potential and then loosely by DFT, which in a few left the potential's cell as it was.", "A label such as Fr1 counts that element's sites, in the structure's order.", "Our list of phases has no other structure of this formula, so none was compared.", "Nearly all the compounds of Fr from which the hull is built are copies of like elements' compounds, so a missing competing phase is likelier than usual.", "Francium has no stable isotope, so this crystal is radioactive.", "Without spin–orbit coupling, a narrow gap in r²SCAN+rVV10 of a compound of Sb, Te, Hg or Tl can be too wide as well as too narrow."], "values": {"formation_energy_eV_per_atom": -0.485, "energy_above_hull_meV_per_atom": 0, "band_gap_eV": 0.71, "gap_is_direct": false, "least_direct_gap_eV": 1.24, "density_g_per_cm3": 6.48, "volume_Å3_per_atom": 46.99, "magnetic_order": "none", "formation_energy_with_spin_orbit_eV_per_atom": -0.495, "band_gap_with_spin_orbit_eV": 0.72, "least_direct_gap_with_spin_orbit_eV": 1.1, "dimensions_of_bonding": 3, "is_polar": false, "nearest_neighbours_Å": {"Ag–Sb": 2.68, "Fr–Sb": 3.87, "Fr–Ag": 3.88, "Fr–Fr": 4.08}, "neighbours": {"Fr1": "8 Fr (6 at 4.08 and 2 at 4.18 Å) and 6 Sb at 4.47 Å", "Fr2": "3 Ag at 3.88 Å, 8 Fr (4 at 4.18, 1 at 4.42 and 3 at 4.61 Å) and 3 Sb at 4.18 Å", "Fr3": "4 Sb (3 at 3.87 and 1 at 3.93 Å) and 7 Fr (3 at 4.08, 1 at 4.42 and 3 at 4.61 Å)", "Ag": "2 Sb at 2.68 Å (180° apart) and 6 Fr at 3.88 Å", "Sb": "1 Ag at 2.68 Å and 10 Fr at 3.87 to 4.47 Å [3 more Fr at 5.19 Å]"}, "lowest_mixture_of_other_formulas": [{"formula": "Fr3Sb", "space_group": "Fm-3m", "share_of_atoms": 0.5, "formation_energy_eV_per_atom": -0.488, "structure_is_by_analogy": true}, {"formula": "Fr2AgSb", "space_group": "Cmcm", "share_of_atoms": 0.5, "formation_energy_eV_per_atom": -0.448, "structure_is_by_analogy": true}], "energy_above_that_mixture_meV_per_atom": -17}, "structure": {"cell": {"a": 6.543, "c": 30.42}, "sites": [["Fr", "3a", 0, 0, 0], ["Fr", "6c", 0, 0, 0.1374], ["Fr", "6c", 0, 0, 0.2828], ["Ag", "3b", 0, 0, 0.5], ["Sb", "6c", 0, 0, 0.4121]], "relaxed_in": "r²SCAN+rVV10", "before_relaxation": {"source": "a guess, made by putting other elements into another crystal's structure, with its cell estimated from like compounds, by learned potentials and a fit to DFT's volumes", "space_group": "R-3m", "cell": {"a": 6.587, "c": 30.947}, "sites": [["Fr", "3a", 0, 0, 0], ["Fr", "6c", 0, 0, 0.1366], ["Fr", "6c", 0, 0, 0.2837], ["Ag", "3b", 0, 0, 0.5], ["Sb", "6c", 0, 0, 0.4115]]}}, "notes_on_the_results": {"notes": ["The formation energy is relative to bcc Fr (a calculated form, as the solid has never been made), fcc Ag and rhombohedral Sb.", "The relaxed crystal is itself among the listed phases, one built by analogy with a form of Cs₅AgSb₂.", "No moments survive from a start with parallel spins.", "The band gap is indirect, from the zone-boundary point k = (0.5, 0, 0.5) to Γ. The least direct gap lies at Γ. Here k is in the reciprocal axes of the conventional cell."]}, "run_times": {"relaxation_and_ground_state": ["The learned potential PET-MAD, first guess at the structure, which DFT may not use (8 atoms): 6 s on 4 vCPUs (AMD EPYC).", "r²SCAN+rVV10 single point, 3 runs (8 atoms): from 55 s (32 k-points) to 1.7 min (36 k-points, spin-polarised) on 4 vCPUs (Intel Xeon), summing to 3.7 min.", "r²SCAN+rVV10 relaxation (8 atoms, 49 k-points, 7 steps): 3.9 min on 4 vCPUs (Intel Xeon).", "r²SCAN+rVV10 relaxation (8 atoms, 108 k-points, 3 steps): 46 s on 16 vCPUs (Intel Xeon).", "r²SCAN+rVV10 single point with band energies (8 atoms, 64 k-points, bands at 51 k-points): 24 s on 16 vCPUs (Intel Xeon).", "r²SCAN+rVV10 single point with band energies, 2 runs (8 atoms, 64 k-points): 64 s (bands at 19 k-points) and 64 s (bands at 11 k-points) on 4 vCPUs (Intel Xeon).", "r²SCAN+rVV10+SOC single point with band energies (8 atoms, 32 k-points, bands at 7 k-points): 34 s on 16 vCPUs (AMD EPYC).", "Together these used 67 vCPU-minutes."]}}